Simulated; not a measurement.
{"formula": "Ag2ZnO2", "space_group": "P4_32_12", "property": "band gap", "method": {"name": "HSE06, without phonons or spin–orbit coupling, but for the values that name the coupling", "program": "dft", "known_error": "In our tests on 80 compounds of Cu or Ag, HSE06 missed the measured gap by 0.35 eV on average, and was usually too narrow."}, "values": {"band_gap_eV": 1.31, "gap_type": "direct", "valence_top_at": "Γ", "conduction_bottom_at": "Γ", "least_direct_gap_eV": 1.31, "band_gap_with_spin_orbit_eV": 1.29}, "structure": {"cell": {"a": 5.957, "c": 7.966}, "sites": [["Ag", "8b", 0.0033, 0.2549, 0.1238], ["Zn", "4a", 0.7873, 0.7873, 0], ["O", "8b", 0.118, 0.7553, 0.0434]], "relaxed_in": "r²SCAN", "starting_structure": "a guess, made by putting other elements into another crystal's structure, and relaxing or resizing it with learned potentials"}, "ground_state": {"method": "r²SCAN", "program": "dft", "energy_above_hull_meV_per_atom": 12, "band_gap_eV": 0.53, "magnetic_order": "none"}, "notes_on_the_results": {"notes": ["The gap with spin–orbit coupling is HSE06's, less the 0.02 eV that the coupling takes from the gap in r²SCAN on this structure."]}, "run_times": {"this_property": ["HSE06 single point with band energies (20 atoms, 64 k-points, bands at 1 k-point): 1.8 min on 16 vCPUs (AMD EPYC).", "r²SCAN+SOC single point with band energies (20 atoms, 64 k-points, with a search for the band edges over many further k-points): 84 s on 16 vCPUs (AMD EPYC).", "Together these used 51 vCPU-minutes.", "Of these, the runs added for a study of the band edges with spin–orbit coupling (methods run: r²SCAN+SOC) used 22 vCPU-minutes.", "A calculation may also rest on runs that weren't added for it."]}}